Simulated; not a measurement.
{"property": "local vibrational modes of a defect", "host": "polar orthorhombic HfO₂", "formula": "HfO2", "defect": "N on a site of O paired with Ta on a site of Hf", "symbol": "N_O–Ta_Hf", "charge": "+1", "space_group_of_the_host": "Pca2_1", "series": ["Local modes of N on a site of O paired with another defect, in polar orthorhombic HfO₂", "Local modes of N_O–Ta_Hf in polar orthorhombic HfO₂, by charge", "Local modes of N_O–Ta_Hf(+1) across hosts"], "method": "Every value is calculated by DFT, and not measured, in the plane-wave PAW program VASP 6.6.1, and is in the meta-GGA r²SCAN unless it's under another method's name. The cell has 96 sites, on the lattice of r²SCAN in our DFT code, with one mean-value k-point, a cutoff of 500 eV and the PAW files Hf_sv_GW, N_GW_new, O_GW_new and Ta_sv_GW. Its charge has a uniform background, and its forces no correction for that. Each run began with a rough one in PBEsol, from neutral atoms, whose mismatch in charge can set off a BRMIX warning there. The form and spin that it starts from were the lowest at this charge in HSE06, in a search of many sites, shapes and spins in our DFT code, on an earlier build, in which this charge is stable for some Fermi levels. That leaves out states whose carrier spreads into the host's bands. Such a search misses a lower form in about 4% of cases. r²SCAN relaxed that start, and moved the light atom (N#1) by ±0.02 Å along three axes. The other force constants began as the perfect supercell's in r²SCAN, with guessed springs for new bonds. Those that a local mode needs were then calculated, by further moves along it, until at least 95% of it lay along calculated moves. That analysis is by our own code. To compare methods, the screened hybrid HSE06 and the GGAs PBEsol and RPBE were each set to relax the defect in that cell, and to move one light atom there along its stiffest axis. All keep that one lattice. Each method's own would change its values. There is no dispersion term, spin–orbit coupling, temperature or zero-point expansion of the lattice.", "lab_check": "For modes of heavier atoms, r²SCAN passed a check against 45 measured lines in semiconductors, with none in an oxide. It found no mode for one. Its harmonic values of the rest were 2.0% off on average and 9% at worst, and its changes between defects in one host were 8% off, with the right sign in 269 of the 270 that were over 3%. HSE06 was about 2% off, and PBEsol and RPBE 3 to 4% too low. Over both H and heavier atoms, 45 isotope shifts were 4.6% off. Most of the measured lines were read in abstracts, reviews and tables, and no mode in a gap of the host's bands was among them.", "known_error": "In 95 defects in oxides, nitrides and other crystals with wide gaps, a cell of about twice this size changed local modes by 0.5% on average and 2.6% at most, but for one that relaxed otherwise. A 2×2×2 k-mesh changed those of about 120 defects by 0.2% on average and 3% at most. Harder PAW files at 950 eV changed 115 defects' modes by 0.5% on average and 7% at most. Moving every atom changed three defects' by at most 0.2%. A mode near a band's edge can count as local in one cell and not in another, and one can be missed if it's weakly localised, above all in a gap, or if it lies mostly on a displaced neighbour. Under 1,000 cm⁻¹ HSE06's values, which come from its forces, are now and then rough. ", "definitions": "A local mode here lies outside the perfect crystal's phonon bands (over 1% above their top, or in a gap and 2.5% clear of them), and has at least 30% of its kinetic energy on the light atoms and their neighbours. The defect's other atoms may have modes of their own, which are given apart, and only where they were calculated and lie over 2% above the bands. The point group is that of the atoms within about 3 Å of the defect, to 0.05 Å. Modes that it makes degenerate are given as one, at their mean, since the cell's shape and its k-points can split them, and can lower the point group too. Wavenumbers are harmonic unless they're called anharmonic, and are for each element's commonest isotope. Whether a mode shows in infrared absorption or Raman scattering isn't calculated. A light atom's force constants and own wavenumbers are with every other atom held, along its three principal axes, and aren't lines of a spectrum. Its quartiles are those of the wavenumbers among which its kinetic energy along that axis is shared once all atoms move. Inside the host's bands these are rough, since they rest mostly on the perfect crystal's force constants, and are no sharp lines. A small v is a vacancy.", "notes": ["In the search this charge was stable over less than 0.15 eV of Fermi levels in HSE06, so it may not occur in equilibrium."], "structure_in_r²SCAN": {"shape": "One N lies on a 3-fold site of O, with 1 Ta at 2.00 Å, 2 Hf at 2.25 to 2.26 Å and 8 O at 2.62 to 2.86 Å. One Ta lies on a 7-fold site of Hf, with 1 N at 2.00 Å and 6 O at 2.03 to 2.16 Å. Those two atoms are 2.00 Å apart.", "point_group": "C1", "atoms_Å": {"N#1": "0.000 0.000 0.000", "Ta#2": "0.870 1.664 0.681", "Hf#3": "-1.812 -1.130 0.701", "Hf#4": "0.498 -1.109 -1.900", "O#5": "-0.731 -2.447 -0.591", "O#6": "2.561 0.649 0.039", "O#7": "-0.678 2.498 -0.551", "O#8": "-2.626 0.581 -0.033"}, "largest_force_left_eV/Å": 0.005}, "electrons_in_r²SCAN": {"net_spin_μB": 1, "moments_in_the_atoms'_spheres_μB": {"N#1": 0.58}, "least_gap_within_one_spin_at_the_k_point_eV": 1.83, "energies_of_other_net_spins_above_it_unrelaxed_eV": {"3 μB": 4.18}}, "top_of_the_host's_phonon_bands_in_r²SCAN": "786 cm⁻¹, from the force constants of a perfect cell of 144 sites. Those lack the long-range field of the longest longitudinal optical waves, which may lie higher, or in a gap. Without that field a gap among the optical bands can also close, and a mode in it then isn't listed.", "local_modes": "In r²SCAN none was found about N#1, whose motion is shared among the host's own modes, or only weakly localised.", "light_atoms_in_r²SCAN": [{"atom": "N#1", "neighbours_Å": {"Ta#2": 1.997, "Hf#3": 2.247, "Hf#4": 2.256, "O#5": 2.621, "O#6": 2.643, "O#7": 2.647, "O#8": 2.689}, "principal_axes": [{"axis": "-0.45 -0.82 -0.35", "force_constant_eV/Å²": 24.1, "own_wavenumber_cm⁻¹": 684, "quartiles_cm⁻¹": [610, 730, 780]}, {"axis": "-0.72 0.11 0.68", "force_constant_eV/Å²": 10.4, "own_wavenumber_cm⁻¹": 450, "quartiles_cm⁻¹": [400, 440, 480]}, {"axis": "0.52 -0.56 0.64", "force_constant_eV/Å²": 6.82, "own_wavenumber_cm⁻¹": 364, "quartiles_cm⁻¹": [300, 340, 410]}]}], "own_wavenumber_of_N#1_along_its_stiffest_axis": {"by_method_cm⁻¹": {"r²SCAN": 684, "HSE06": 679, "PBEsol": 673, "RPBE": 683}, "methods'_range_as_%_of_their_mean": 1.6}, "bonds_by_method_Å": {"N#1–Ta#2": {"r²SCAN": 1.997, "HSE06": 1.999, "PBEsol": 1.987, "RPBE": 1.992}}, "host_crystal": {"primitive_cell_Å": ["0.0000 5.0301 0.0000", "0.0000 0.0000 5.0588", "5.2461 0.0000 0.0000"], "supercell_matrices": {"96 sites": [[0, 0, 2], [1, 2, 0], [-2, 0, 1]]}}, "run_times": ["r²SCAN relaxation, force constants and local modes, in VASP, in the small cell (96 atoms): 2,634 s on 32 vCPUs (AMD EPYC).", "HSE06 relaxation and displacements, in VASP, in the small cell (96 atoms): 11,886 s on 32 vCPUs (Intel Xeon).", "PBEsol relaxation and displacements, in VASP, in the small cell (96 atoms): 967 s on 32 vCPUs (AMD EPYC).", "RPBE relaxation and displacements, in VASP, in the small cell (96 atoms): 737 s on 32 vCPUs (Intel Xeon).", "r²SCAN single point at another spin, in VASP, in the small cell (96 atoms): 246 s on 32 vCPUs (AMD EPYC)."]}